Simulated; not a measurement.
{"property": "local vibrational modes of a defect", "host": "wurtzite GaN", "formula": "GaN", "defect": "an interstitial N", "symbol": "N_i", "charge": "+2", "space_group_of_the_host": "P6_3mc", "series": ["Local modes of an interstitial atom in wurtzite GaN", "Local modes of N_i in wurtzite GaN, by charge", "Local modes of N_i(+2) across hosts"], "method": "Every value is calculated by DFT, and not measured, in the plane-wave PAW program VASP 6.6.1, and is in the meta-GGA r²SCAN unless it's under another method's name. The cell has 72 sites, on the lattice of r²SCAN in our DFT code, with one mean-value k-point, a cutoff of 500 eV and the PAW files Ga_d_GW and N_GW_new. Its charge has a uniform background, and its forces no correction for that. Each run began with a rough one in PBEsol, from neutral atoms, whose mismatch in charge can set off a BRMIX warning there. The form and spin that it starts from were the lowest at this charge in HSE06, in a search of many sites, shapes and spins in our DFT code, on an earlier build, in which this charge is stable for some Fermi levels. That leaves out states whose carrier spreads into the host's bands. Such a search misses a lower form in about 4% of cases. r²SCAN relaxed that start, and moved the light atom (N#1) by ±0.02 Å along three axes. The other force constants began as the perfect supercell's in r²SCAN, with guessed springs for new bonds. Those that a local mode needs were then calculated, by further moves along it, until at least 95% of it lay along calculated moves. That analysis is by our own code. To compare methods, the screened hybrid HSE06 and the GGAs PBEsol and RPBE were each set to relax the defect in that cell, and to move it there along the highest of those modes, up to three (only the highest of a degenerate set), allowing for a small change in their shape. All keep that one lattice. Each method's own would change its values. There is no dispersion term, spin–orbit coupling, temperature or zero-point expansion of the lattice.", "lab_check": "For modes of heavier atoms, r²SCAN passed a check against 45 measured lines in semiconductors, with none in an oxide. It found no mode for one. Its harmonic values of the rest were 2.0% off on average and 9% at worst, and its changes between defects in one host were 8% off, with the right sign in 269 of the 270 that were over 3%. HSE06 was about 2% off, and PBEsol and RPBE 3 to 4% too low. Over both H and heavier atoms, 45 isotope shifts were 4.6% off. Most of the measured lines were read in abstracts, reviews and tables, and no mode in a gap of the host's bands was among them.", "known_error": "In 95 defects in oxides, nitrides and other crystals with wide gaps, a cell of about twice this size changed local modes by 0.5% on average and 2.6% at most, but for one that relaxed otherwise. A 2×2×2 k-mesh changed those of about 120 defects by 0.2% on average and 3% at most. Harder PAW files at 950 eV changed 115 defects' modes by 0.5% on average and 7% at most. Moving every atom changed three defects' by at most 0.2%. A mode near a band's edge can count as local in one cell and not in another, and one can be missed if it's weakly localised, above all in a gap, or if it lies mostly on a displaced neighbour. Under 1,000 cm⁻¹ HSE06's values, which come from its forces, are now and then rough. ", "definitions": "A local mode here lies outside the perfect crystal's phonon bands (over 1% above their top, or in a gap and 2.5% clear of them), and has at least 30% of its kinetic energy on the light atoms and their neighbours. The defect's other atoms may have modes of their own, which are given apart, and only where they were calculated and lie over 2% above the bands. The point group is that of the atoms within about 3 Å of the defect, to 0.05 Å. Modes that it makes degenerate are given as one, at their mean, since the cell's shape and its k-points can split them, and can lower the point group too. Wavenumbers are harmonic unless they're called anharmonic, and are for each element's commonest isotope. Whether a mode shows in infrared absorption or Raman scattering isn't calculated. A light atom's force constants and own wavenumbers are with every other atom held, along its three principal axes, and aren't lines of a spectrum. Its quartiles are those of the wavenumbers among which its kinetic energy along that axis is shared once all atoms move. Inside the host's bands these are rough, since they rest mostly on the perfect crystal's force constants, and are no sharp lines. A small v is a vacancy.", "notes": ["In the search this charge was not stable in r²SCAN, so it may not occur in equilibrium.", "HSE06 has no value for a mode that may mix strongly with others in that method, or that it found unstable."], "structure_in_r²SCAN": {"shape": "One N lies 0.60 Å from a 4-fold site of N, with 1 N at 1.19 Å and 2 Ga at 2.03 Å. Of the host's other atoms, these have drawn apart: Ga–N from 1.95 to 2.76 Å and Ga–N from 1.95 to 2.68 Å.", "point_group": "C1, but within 0.15 Å of Cs", "atoms_Å": {"N#1": "0.000 0.000 0.000", "N#2": "-0.819 0.546 0.670", "Ga#3": "1.572 -0.794 1.086", "Ga#4": "-0.342 0.258 -2.061"}, "largest_force_left_eV/Å": 0.006}, "electrons_in_r²SCAN": {"net_spin_μB": 1, "moments_in_the_atoms'_spheres_μB": {"N#1": 0.4, "N#2": 0.21}, "least_gap_within_one_spin_at_the_k_point_eV": 0.65, "energies_of_other_net_spins_above_it_unrelaxed_eV": {"3 μB": 1.27}}, "top_of_the_host's_phonon_bands_in_r²SCAN": "742 cm⁻¹, from the force constants of a perfect cell of 156 sites. Those lack the long-range field of the longest longitudinal optical waves, which may lie higher, or in a gap. Without that field a gap among the optical bands can also close, and a mode in it then isn't listed.", "local_modes": [{"r²SCAN_wavenumber_cm⁻¹": 1780, "degeneracy": 1, "lies": "140% above the host's phonon bands", "motion": "It mainly stretches N#2–N#1.", "shares_of_its_kinetic_energy": {"N#1": 0.51, "N#2": 0.49}, "moves_for_a_longest_of_1": {"N#1": "0.69 -0.46 -0.56", "N#2": "-0.68 0.45 0.55"}, "changes_of_bonds_with_those_moves": {"N#1–N#2": 1.99, "N#1–Ga#3": -0.4, "N#1–Ga#4": -0.38}, "direction_of_N#1's_move": "56° from the c axis", "isotopes_in_r²SCAN": [{"change": "¹⁵N in place of ¹⁴N at N#1", "wavenumber_cm⁻¹": 1750, "shift_cm⁻¹": -30.1}, {"change": "¹⁵N in place of ¹⁴N at N#2", "wavenumber_cm⁻¹": 1750, "shift_cm⁻¹": -29.4}], "by_method_cm⁻¹": {"r²SCAN": 1780, "HSE06": 1930, "PBEsol": 1729, "RPBE": 1727}, "methods'_range_as_%_of_their_mean": 11.3}, {"r²SCAN_wavenumber_cm⁻¹": 492, "degeneracy": 1, "lies": "in the gap between the host's phonon bands, from 342 to 538 cm⁻¹", "motion": "It's mostly a motion of other atoms, with under a tenth of its kinetic energy on N#1.", "shares_of_its_kinetic_energy": {"N#2": 0.77}, "moves_for_a_longest_of_1": {"N#1": "-0.07 0.00 -0.06", "N#2": "0.59 0.80 0.10"}, "isotopes_in_r²SCAN": [{"change": "¹⁵N in place of ¹⁴N at N#2", "wavenumber_cm⁻¹": 478, "shift_cm⁻¹": -13.1}], "by_method_cm⁻¹": {"r²SCAN": 492, "HSE06": 473, "PBEsol": 475, "RPBE": 483}, "methods'_range_as_%_of_their_mean": 3.9}, {"r²SCAN_wavenumber_cm⁻¹": 382, "degeneracy": 1, "lies": "in the gap between the host's phonon bands, from 342 to 538 cm⁻¹", "motion": "N#1 moves to and fro between Ga#3 and Ga#4, lengthening one distance as it shortens the other: an asymmetric stretch.", "shares_of_its_kinetic_energy": {"N#1": 0.71, "Ga#3": 0.05, "Ga#4": 0.04}, "moves_for_a_longest_of_1": {"N#1": "-0.60 0.08 -0.80", "N#2": "-0.07 -0.06 -0.03", "Ga#3": "0.12 -0.02 0.03", "Ga#4": "-0.05 0.03 0.09"}, "changes_of_bonds_with_those_moves": {"N#1–Ga#3": 1.02, "N#1–Ga#4": -0.96}, "direction_of_N#1's_move": "37° from the c axis", "isotopes_in_r²SCAN": [{"change": "¹⁵N in place of ¹⁴N at N#1", "wavenumber_cm⁻¹": 373, "shift_cm⁻¹": -8.8}], "by_method_cm⁻¹": {"r²SCAN": 382, "PBEsol": 399, "RPBE": 405}, "methods'_range_as_%_of_their_mean": 5.9}], "light_atoms_in_r²SCAN": [{"atom": "N#1", "neighbours_Å": {"N#2": 1.19, "Ga#3": 2.069, "Ga#4": 2.105}, "principal_axes": [{"axis": "-0.69 0.45 0.56", "force_constant_eV/Å²": 84.9, "own_wavenumber_cm⁻¹": 1284, "quartiles_cm⁻¹": [330, 1780, 1780]}, {"axis": "0.59 -0.10 0.80", "force_constant_eV/Å²": 7.62, "own_wavenumber_cm⁻¹": 385, "quartiles_cm⁻¹": [380, 380, 380]}, {"axis": "-0.42 -0.89 0.19", "force_constant_eV/Å²": 2.03, "own_wavenumber_cm⁻¹": 198, "quartiles_cm⁻¹": [140, 180, 220]}]}], "bonds_by_method_Å": {"N#1–N#2": {"r²SCAN": 1.19, "HSE06": 1.175, "PBEsol": 1.2, "RPBE": 1.202}}, "host_crystal": {"primitive_cell_Å": ["3.1839 0.0000 0.0000", "-1.5920 2.7574 0.0000", "0.0000 0.0000 5.1846"], "supercell_matrices": {"72 sites": [[-2, 1, 1], [2, -1, 1], [3, 3, 1]]}}, "run_times": ["r²SCAN relaxation, force constants and local modes, in VASP, in the small cell (73 atoms): 6,900 s on 16 vCPUs (AMD EPYC).", "HSE06 relaxation and displacements, in VASP, in the small cell (73 atoms): 8,212 s on 32 vCPUs (AMD EPYC).", "PBEsol relaxation and displacements, in VASP, in the small cell (73 atoms): 1,145 s on 16 vCPUs (AMD EPYC).", "RPBE relaxation and displacements, in VASP, in the small cell (73 atoms): 899 s on 16 vCPUs (AMD EPYC).", "r²SCAN single point at another spin, in VASP, in the small cell (73 atoms): 369 s on 16 vCPUs (AMD EPYC)."]}